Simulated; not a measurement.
{"series": "Ge at the grain boundaries of Mo (bcc)", "what_changes": "the boundary", "about": "These values are gathered from the members' own records, and the series may have further members that aren't given here. A pair of members is compared in the methods that have both. The methods disagree on it if two put it in opposite orders, each by more than any stated margin, and it's otherwise too close to tell if one is within that margin. Signs are counted likewise. A percentage is null where the mean size is within the margin. Agreement between methods doesn't show that they're right.", "quantities": [{"quantity": "segregation energy, in eV: the guest's lowest form at the boundary less its lowest in the bulk, so negative where it's bound", "methods_and_checks": ["r²SCAN relaxations, from a learned potential's search, with the other methods as single points on those structures, scaled to their own lattices. They're at 0 K, with one guest in a small periodic cell. In our tests on 14 cases in metals, twice the area moved the lowest segregation energy by 0.04 eV on average (6% of the mean size, and at most 0.20 eV), and the change in the work of separation by 0.05 eV on average (5% of the mean size, and at most 0.39 eV). Harder searches on other potentials found a form over 0.05 eV lower, in the bulk or at the boundary, in none of 40 random cases, and on the faces in 1 of 40. This sort missed its lab check, of segregation energies in metals. Differences between guests' enthalpies in one metal were off by 0.43 eV, or 139% of their measured size. The median of three of our higher-energy boundaries stood for a polycrystal. Ours is the lowest site's energy at 0 K, while a measurement is made hot, and averages over many sites."], "members": [{"member": "Σ3 (112)[1-10] symmetric tilt boundary", "r²SCAN": -0.26, "PBEsol": -0.22, "RPBE": -0.24}, {"member": "Σ3 (110) twist boundary", "r²SCAN": -0.19, "PBEsol": -0.16, "RPBE": -0.17}, {"member": "Σ5 (310)[001] symmetric tilt boundary", "r²SCAN": -0.63, "PBEsol": -0.54, "RPBE": -0.57}, {"member": "Σ13 (431)[-111] symmetric tilt boundary", "r²SCAN": -0.73, "PBEsol": -0.64, "RPBE": -0.63}, {"member": "Σ11 (332)[1-10] symmetric tilt boundary", "r²SCAN": -0.73, "PBEsol": -0.56, "RPBE": -0.59}, {"member": "Σ13 (510)[001] symmetric tilt boundary", "r²SCAN": -1.0, "PBEsol": -0.89, "RPBE": -0.88}, {"member": "Σ7 (321)[-111] symmetric tilt boundary", "r²SCAN": -0.94, "PBEsol": -0.85, "RPBE": -0.82}, {"member": "Σ3 (111)[1-10] symmetric tilt boundary", "r²SCAN": -0.91, "PBEsol": -0.75, "RPBE": -0.77}, {"member": "Σ11 (113)[1-10] symmetric tilt boundary", "r²SCAN": -1.18, "PBEsol": -1.03, "RPBE": -1.02}, {"member": "Σ17 (530)[001] symmetric tilt boundary", "r²SCAN": -0.67, "PBEsol": -0.54, "RPBE": -0.58}, {"member": "Σ9 (114)[1-10] symmetric tilt boundary", "r²SCAN": -1.18, "PBEsol": -1.06, "RPBE": -1.02}, {"member": "Σ19 (116)[1-10] symmetric tilt boundary", "r²SCAN": -1.43, "PBEsol": -1.32, "RPBE": -1.26}, {"member": "Σ5 (210)[001] symmetric tilt boundary", "r²SCAN": -1.11, "PBEsol": -0.99, "RPBE": -1.01}, {"member": "Σ9 (221)[1-10] symmetric tilt boundary", "r²SCAN": -1.28, "PBEsol": -1.08, "RPBE": -1.1}, {"member": "Σ5 (001) twist boundary", "r²SCAN": -0.94, "PBEsol": -0.8, "RPBE": -0.82}], "agreement": {"margin": 0.05, "all methods": {"on_each_member's_sign": {"agree": 15, "disagree": 0}, "on_each_pair's_order": {"agree": 91, "disagree": 0, "too_close_to_tell": 14}}, "PBEsol against r²SCAN": {"on_each_member's_sign": {"agree": 15, "disagree": 0}, "on_each_pair's_order": {"agree": 93, "disagree": 0, "too_close_to_tell": 12}, "mean_difference": 0.117, "mean_absolute_difference_as_percent_of_the_mean_size": 13.3, "mean_absolute_difference_in_changes_between_members_as_percent_of_their_mean_size": 13.0}, "RPBE against r²SCAN": {"on_each_member's_sign": {"agree": 15, "disagree": 0}, "on_each_pair's_order": {"agree": 94, "disagree": 0, "too_close_to_tell": 11}, "mean_difference": 0.113, "mean_absolute_difference_as_percent_of_the_mean_size": 12.9, "mean_absolute_difference_in_changes_between_members_as_percent_of_their_mean_size": 14.1}}}, {"quantity": "change in the ideal work of separation, in eV for each guest, when the boundary is parted into two free faces, with the guest in its lowest form on or just under either face", "methods_and_checks": ["r²SCAN relaxations, from a learned potential's search, with the other methods as single points on those structures, scaled to their own lattices. They're at 0 K, with one guest in a small periodic cell. In our tests on 14 cases in metals, twice the area moved the lowest segregation energy by 0.04 eV on average (6% of the mean size, and at most 0.20 eV), and the change in the work of separation by 0.05 eV on average (5% of the mean size, and at most 0.39 eV). Harder searches on other potentials found a form over 0.05 eV lower, in the bulk or at the boundary, in none of 40 random cases, and on the faces in 1 of 40. This sort passed its lab check, of the sign of a guest's effect on cohesion in metals. Most of those measurements are loose, and the size of the change is unchecked."], "members": [{"member": "Σ3 (112)[1-10] symmetric tilt boundary", "r²SCAN": -1.69, "PBEsol": -1.61, "RPBE": -1.59}, {"member": "Σ3 (110) twist boundary", "r²SCAN": -1.44, "PBEsol": -1.39, "RPBE": -1.38}, {"member": "Σ5 (310)[001] symmetric tilt boundary", "r²SCAN": -1.59, "PBEsol": -1.51, "RPBE": -1.52}, {"member": "Σ13 (431)[-111] symmetric tilt boundary", "r²SCAN": -1.36, "PBEsol": -1.32, "RPBE": -1.32}, {"member": "Σ11 (332)[1-10] symmetric tilt boundary", "r²SCAN": -1.26, "PBEsol": -1.35, "RPBE": -1.29}, {"member": "Σ13 (510)[001] symmetric tilt boundary", "r²SCAN": -1.39, "PBEsol": -1.32, "RPBE": -1.33}, {"member": "Σ7 (321)[-111] symmetric tilt boundary", "r²SCAN": -1.17, "PBEsol": -1.13, "RPBE": -1.15}, {"member": "Σ3 (111)[1-10] symmetric tilt boundary", "r²SCAN": -0.95, "PBEsol": -0.94, "RPBE": -0.97}, {"member": "Σ11 (113)[1-10] symmetric tilt boundary", "r²SCAN": -1.06, "PBEsol": -1.06, "RPBE": -1.06}, {"member": "Σ17 (530)[001] symmetric tilt boundary", "r²SCAN": -1.69, "PBEsol": -1.65, "RPBE": -1.62}, {"member": "Σ9 (114)[1-10] symmetric tilt boundary", "r²SCAN": -1.2, "PBEsol": -1.15, "RPBE": -1.19}, {"member": "Σ19 (116)[1-10] symmetric tilt boundary", "r²SCAN": -0.89, "PBEsol": -0.83, "RPBE": -0.88}, {"member": "Σ5 (210)[001] symmetric tilt boundary", "r²SCAN": -1.27, "PBEsol": -1.22, "RPBE": -1.21}, {"member": "Σ9 (221)[1-10] symmetric tilt boundary", "r²SCAN": -0.84, "PBEsol": -0.97, "RPBE": -0.91}, {"member": "Σ5 (001) twist boundary", "note": "The host's moves on the faces count from a stored cell, which moves by up to 0.5 Å with no guest.", "r²SCAN": -1.54, "PBEsol": -1.56, "RPBE": -1.47}], "agreement": {"margin": 0.05, "all methods": {"on_each_member's_sign": {"agree": 15, "disagree": 0}, "on_each_pair's_order": {"agree": 92, "disagree": 0, "too_close_to_tell": 13}}, "PBEsol against r²SCAN": {"on_each_member's_sign": {"agree": 15, "disagree": 0}, "on_each_pair's_order": {"agree": 93, "disagree": 0, "too_close_to_tell": 12}, "mean_difference": 0.022, "mean_absolute_difference_as_percent_of_the_mean_size": 4.2, "mean_absolute_difference_in_changes_between_members_as_percent_of_their_mean_size": 19.4}, "RPBE against r²SCAN": {"on_each_member's_sign": {"agree": 15, "disagree": 0}, "on_each_pair's_order": {"agree": 95, "disagree": 0, "too_close_to_tell": 10}, "mean_difference": 0.03, "mean_absolute_difference_as_percent_of_the_mean_size": 3.6, "mean_absolute_difference_in_changes_between_members_as_percent_of_their_mean_size": 16.4}}}]}